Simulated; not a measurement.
{"formula": "Ba6Lu2Mo3O18", "space_group": "R-3m", "property": "effective masses", "method": {"name": "r²SCAN without spin–orbit coupling or phonons, as the bare bands' conductivity masses, averaged over each edge's carriers at 300 K", "program": "The DFT code and BoltzTraP2 26.3.1", "known_error": "We have no test on bands as narrow as its holes', whose masses depend strongly on the functional, and whose real carriers often hop as small polarons, while in our tests the electrons' masses of 12 semiconductors were 8% off HSE06's."}, "notes": ["A carrier's mass is the harmonic mean over directions.", "The distance to the next band is the least at one k-point, among the states within 0.1 eV of the edge.", "r²SCAN puts lutetium's filled 4f level too high, so it may form the valence top here or mix into it, where a real crystal's doesn't.", "Values are capped at 50 mₑ. A heavier mass is only rough, and the interpolation's noise can make it far too light.", "Coordinates of k are in the reciprocal axes of the conventional cell.", "The remaining notes are on the crystal's structure and ground state.", "The gap in r²SCAN is typically 20 to 30% too narrow, by our tests."], "values": {"electron_mass_mₑ": 2.1, "electron_masses_by_direction_mₑ": {"in the ab plane": 1.4, "along c": "over 50"}, "electron_density_of_states_mass_mₑ": 6.8, "effective_density_of_conduction_states_at_300_K_per_cm3": 4.5e+20, "conduction_bottom_at": "zone-boundary point k = (0.5, 0, 0.5)", "distance_to_the_next_conduction_band_eV": 0.08, "hole_mass_mₑ": 3.1, "hole_masses_by_direction_mₑ": {"in the ab plane": 2.4, "along c": 8.4}, "hole_density_of_states_mass_mₑ": 4.9, "effective_density_of_valence_states_at_300_K_per_cm3": 2.7e+20, "valence_top_at": "Γ", "distance_to_the_next_valence_band_eV": 0.0}, "structure": {"cell": {"a": 5.85, "c": 42.529}, "sites": [["Ba", "6c", 0, 0, 0.0871], ["Ba", "6c", 0, 0, 0.1887], ["Ba", "6c", 0, 0, 0.3638], ["Lu", "6c", 0, 0, 0.2753], ["Mo", "3a", 0, 0, 0], ["Mo", "6c", 0, 0, 0.4493], ["O", "18h", 0.1558, 0.8442, 0.4183], ["O", "18h", 0.1558, 0.8442, 0.9741], ["O", "18h", 0.1579, 0.8421, 0.5302]], "relaxed_in": "r²SCAN", "starting_structure": "a guess, made by putting other elements into another crystal's structure, and relaxing or resizing it with learned potentials"}, "ground_state": {"method": "r²SCAN", "program": "dft", "energy_above_hull_meV_per_atom": 0, "magnetic_order": "none"}, "notes_on_the_results": {"notes": ["Electrons, whose edge lies at the zone-boundary point k = (0.5, 0, 0.5): 1.41 mₑ in the ab plane and 330 along c, with a harmonic mean of 2.11. Their density-of-states mass, with all bands and valleys, is 6.81 mₑ. At the edge's own wavevector, the next band lies 0.55 eV higher. Among the states within 0.1 eV of the edge, that vertical distance falls to about 0.08 eV.", "Two bands meet at the valence top, to within 5 meV."]}, "run_times": {"this_property": ["r²SCAN single point with band energies, 5 runs (29 atoms, 25 k-points): from 15 s (bands at 19 k-points) to 2.9 min (bands at 320 k-points) on 16 vCPUs (Intel Xeon), summing to 7.9 min.", "BoltzTraP2, band interpolation and Boltzmann transport (29 atoms, 10 bands, 373 irreducible k-points): 5 s on 4 vCPUs (AMD EPYC).", "Together these used 2.1 vCPU-hours."]}}